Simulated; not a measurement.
{"formula": "FrNaH2", "space_group": "P4/nmm", "property": "band gap", "method": {"name": "HSE06, without phonons or spin–orbit coupling, but for the values that name the coupling", "program": "dft", "known_error": "In our tests on 150 semiconductors to which it gave 1 to 4 eV, HSE06 missed the measured gap by 0.3 eV on average, and was up to about 1 eV too narrow in ionic ones."}, "notes": ["HSE06's band edges were sought on its k-mesh, at points where the ground state's bands lie at or near their edges, and where its own levels pointed to a narrower gap. So a place that symmetry doesn't fix is usually taken from those bands, and is only rough.", "The change that spin–orbit coupling makes to the gap is from HSE06 made self-consistent with it.", "Coordinates of k are in the reciprocal axes of the conventional cell.", "The remaining notes are on the crystal's structure and ground state.", "Nearly all the compounds of Fr from which the hull is built are copies of like elements' compounds, so a missing competing phase is likelier than usual."], "structure": {"origin_choice": 2, "cell": {"a": 4.552, "c": 9.042}, "sites": [["Fr", "2c", 0.25, 0.25, 0.3192], ["Na", "2c", 0.25, 0.25, 0.9213], ["H", "2a", 0.75, 0.25, 0], ["H", "2c", 0.25, 0.25, 0.6714]], "relaxed_in": "r²SCAN", "starting_structure": "a guess, made by putting other elements into another crystal's structure, with its cell estimated from like compounds, by learned potentials and a fit to DFT's volumes"}, "values": {"band_gap_eV": 3.45, "gap_type": "indirect", "valence_top_at": "Z", "conduction_bottom_at": "near k = (0.48, 0, 0)", "least_direct_gap_eV": 3.67, "least_direct_gap_at": "near k = (0.48, 0, 0)", "band_gap_with_spin_orbit_eV": 3.44, "least_direct_gap_with_spin_orbit_eV": 3.64}, "ground_state": {"method": "r²SCAN", "program": "dft", "energy_above_hull_meV_per_atom": 3, "band_gap_eV": 3.01, "band_gap_with_spin_orbit_eV": 3.01, "magnetic_order": "none"}, "run_times": {"this_property": ["HSE06 single point with band energies, 2 runs (8 atoms): 5 s (32 k-points, bands at 1 k-point) and 6 s (18 k-points, bands at 2 k-points) on 16 vCPUs (Intel Xeon).", "HSE06+SOC single point with band energies (8 atoms, 18 k-points, bands at 2 k-points): 2.9 min on 32 vCPUs (Intel Xeon).", "Together these used 95 vCPU-minutes."]}}